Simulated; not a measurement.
{"reaction": "MoO2F2 + HI → MoO(OH)F2I", "what": "Addition in the gas: the H–I bond of HI adds across Mo=O, with I going to Mo.", "about": "One reaction of two uncharged molecules in the gas. The first is a precursor for atomic layer or chemical vapour deposition, a fragment of one or the product of its earlier exchanges, and the other a co-reactant, etchant, by-product or radical that it may meet. Such reactions run where doses overlap, and are only analogues of those on a surface. The reaction was listed by rule, so the same pair may react faster in another way, and its molecules may never have been made. Each is taken as a monomer, though some, such as BH3 and many of Al's, dimerise. Formulas show which atoms are joined, and no multiple bonds.", "method": {"program": "PySCF 2.15.1, in Gaussian basis sets with density fitting. Elements beyond Kr have scalar-relativistic core potentials, and lighter ones no relativity.", "search": "The learned potential OrbMol-v2 searched each molecule's shapes, conformers and spins. It sought the path from random guesses with the bonds half made, and by drawing the free molecules together, and followed each saddle down on both sides. Isomers of one complex are taken to interconvert freely.", "structures": "The lowest few forms of each molecule and the lowest path's saddles were relaxed in ωB97X-D3(BJ), in def2-TZVP with def2-SVP on C and H. So were that path's intermediates, and the reactants' complex and the deepest one where the potential binds them by over 34 kJ/mol, in one whole spin. That functional also gave the harmonic vibrations (by finite differences), the dipoles, the Mayer bond orders and the Hirshfeld charges, whose free atoms are spherical, spin-restricted Hartree–Fock ones.", "energies": "Single points on those structures in def2-TZVPD, with no counterpoise correction. ωB97M-V is the main method, and each molecule has the spin that is lowest in it. Open shells are unrestricted, and so is a singlet saddle, pair's complex or molecule with a partly filled d shell, where ωB97X-D3(BJ) finds that lower. Those states were tested for stability only in that functional, from which the others start. The d⁰ molecules of Cr, Ru and Os were tested too, unless a doubt says otherwise, but are taken as open shells only where all four functionals prefer that by 8 kJ/mol or more, since exact exchange favours it. Other singlet molecules are restricted and untested. r²SCAN has no exact exchange, and usually puts barriers too low. Spin–orbit coupling is left out, but for the levels of free O, OH and halogen atoms, which are from separate first-order PBE0 runs in our DFT code.", "CCSD(T)": "On restricted Hartree–Fock orbitals with a frozen core, in def2-TZVPP, plus MP2's change on going to def2-QZVPP. It isn't extrapolated to a complete basis. Transition metals' outer s and p shells, and the d shells of Ga to Br and In to I, are correlated in these valence bases with no counterpoise correction, which overbinds their saddles and complexes (by up to 26 kJ/mol, or 39%, in a few tests in MP2).", "thermal_terms": "Ideal gases at 1 bar, of rigid rotors with unscaled harmonic vibrations, each in one conformer. The entropy of modes under about 100 cm⁻¹ is damped by Grimme's formula. All the methods share these terms.", "rates": "Transition-state theory from the free reactants over each saddle, with Eckart's tunnelling. That is in series with their meeting, as hard spheres 5 Å across, and with the products' parting, by detailed balance with such a meeting (or for a single product, with its falling apart at kT/h). They're forward rates, in the limit of high pressure, with any complex in a steady state. An error of 10 kJ/mol changes one eightfold at 300 °C. The shared entropies' error can be tenfold too, and isn't in the spread."}, "known_errors": ["Against measurements on small molecules, ωB97M-V missed three of our five marks. Its reaction enthalpies are off by 7 kJ/mol on average (8%) in 27 cases with no transition metal, which passed, and by 20 (24%) in 14 with one, which missed. Its 16 rates of abstraction are off threefold on average, which passed. Its 12 other rates are off twentyfold, and their changes between like cases by 106%, which missed. The worst are its only two of transition metals: Ti(NMe2)4 with NH3 is ten million times too slow, for no known reason, and Fe(CO)4 with H2, which changes spin, 20,000 times too fast. Its 20 activation energies are off by 7 kJ/mol (42%), which missed. In that order CCSD(T), which lacks that Ti case, is off by 6%, 16%, elevenfold, eightfold and 21%. Four more cases have no calculated rate. Nearly all the rates are of silanes and germanes, and none is of Mo, W, Ru, Rh or Ir, nor of an exchange between centres, a silylation, an addition to an oxo or a transfer of O.", "In 47 random cases with a rate, most of them small, a separate search from other random starts gave one over ten times higher in 1 (2%), by 300,000 times, and over ten times lower in 2.", "DFT refines only the potential's lowest saddle for a stage, unless that fails. "], "molecules": {"MoO2F2": {"spin": "singlet", "charges_e": ["Mo +1.10"], "dipole_D": 0.82, "symmetry_number": 2}, "HI": {"spin": "singlet", "reacting_bonds": ["H–I 1.61 Å, order 0.99"], "dipole_D": 0.51, "symmetry_number": 1}, "MoO(OH)F2I": {"spin": "singlet", "reacting_bonds": ["Mo–I 2.65 Å, order 1.11", "H–O 0.97 Å, order 0.94"], "charges_e": ["Mo +0.97"], "dipole_D": 2.67, "symmetry_number": 1}}, "the_parted_bond_in_the_product": "H–I 3.21 Å, order 0.00", "reaction_enthalpy_at_298_K_kJ_mol": {"ωB97M-V": -18.7, "PW6B95-D3(BJ)": -25.4, "PBE0-D3(BJ)": -29.1, "r²SCAN-D4": -32.4, "CCSD(T)": -11.4, "range": "21.0 kJ/mol, 90% of their mean size", "signs": "agree"}, "of_which_zero_point_kJ_mol": 15.0, "reaction_entropy_at_298_K_J_mol_K": -131.7, "ωB97M-V_reaction_free_energy_at_1_bar_kJ_mol": {"100 °C": 30.8, "200 °C": 44.2, "300 °C": 57.5, "400 °C": 70.7}, "paths": [{"whole_spin": "singlet", "tries": 192, "path": "The lowest found. A lower one may exist.", "stages": [{"saddle_between": "the reactants' complex and the product, by descents in DFT", "imaginary_mode_cm-1": "1155i", "enthalpy_over_the_free_reactants_at_298_K_kJ_mol": {"ωB97M-V": 59.4, "PW6B95-D3(BJ)": 54.7, "PBE0-D3(BJ)": 43.2, "r²SCAN-D4": 35.4, "CCSD(T)": 59.1, "range": "24.0 kJ/mol, 48% of their mean size", "signs": "agree"}, "of_which_zero_point_kJ_mol": 0.4, "entropy_at_298_K_J_mol_K": -143.2, "parting": ["H–I 1.90 Å, order 0.50"], "forming": ["Mo–I 3.08 Å, order 0.56", "H–O 1.23 Å, order 0.42"], "charge_on_the_first_reactants_atoms_e": 0.12, "structure_Å": "Mo 0.00 0.00 0.00; F -0.73 0.96 1.37; F -1.09 -0.75 -1.25; O 1.48 0.66 -0.63; O 0.48 -1.35 0.81; I -0.65 2.56 -1.58; H 0.95 1.61 -1.18"}]}], "rates": {"°C": [100, 200, 300, 400], "log10_rate_constant_cm3_per_molecule_and_s": {"ωB97M-V": [-21.8, -20.1, -18.9, -18.0], "PW6B95-D3(BJ)": [-21.2, -19.6, -18.5, -17.7], "PBE0-D3(BJ)": [-19.6, -18.3, -17.4, -16.8], "r²SCAN-D4": [-18.5, -17.4, -16.7, -16.2], "CCSD(T)": [-21.8, -20.0, -18.9, -18.0], "range": [3.3, 2.7, 2.2, 1.8]}, "ωB97M-V_log10_chance_per_collision": [-12.2, -10.6, -9.4, -8.6], "ωB97M-V_limited_at_300_°C_by": "a saddle", "ωB97M-V_tunnelling_factor_at_the_highest_saddle": [2.6, 1.8, 1.5, 1.3]}, "doubts": ["A single product has to lose its energy in collisions, so at a reactor's low pressure the rate can be far lower, or the product may fall apart in another way."], "run_times": ["search over shapes, conformers and spins, with the learned potential OrbMol-v2, 3 runs (2 to 7 atoms): 7 to 34 s each on 4 vCPUs (AMD EPYC, Intel Xeon).", "ωB97X-D3(BJ) relaxations and vibrations, and single points in four functionals, in PySCF, 2 runs (5 to 7 atoms): 117 to 760 s each on 8 vCPUs (AMD EPYC).", "ωB97X-D3(BJ) relaxations and vibrations, and single points in four functionals, in PySCF (2 atoms): 11 s on 4 vCPUs (AMD EPYC).", "search for a reaction's path, with the learned potential OrbMol-v2, 2 runs (7 atoms): 127 to 253 s each on 16 vCPUs (AMD EPYC).", "ωB97X-D3(BJ) saddle search and vibrations, and single points in four functionals, in PySCF (7 atoms): 1,088 s on 8 vCPUs (AMD EPYC).", "CCSD(T) in a triple-zeta basis, and MP2 in that and a quadruple-zeta one, in PySCF, 2 runs (7 atoms): 816 to 872 s each on 16 vCPUs (AMD EPYC).", "CCSD(T) in a triple-zeta basis, and MP2 in that and a quadruple-zeta one, in PySCF (5 atoms): 209 s on 8 vCPUs (AMD EPYC).", "CCSD(T) in a triple-zeta basis, and MP2 in that and a quadruple-zeta one, in PySCF (2 atoms): 5 s on 4 vCPUs (AMD EPYC)."]}